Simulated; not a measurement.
{"material": "Fm-3m CeO₂(111) on R-3 CrGeTe₃(0001)", "family": "junctions of semiconductors and insulators", "design": {"substrate": "CrGeTe3", "film": "CeO2", "fit": 1}, "method": "One abrupt interface between two stoichiometric slabs in vacuum, at 0 K, with the film strained to the substrate. Indices are on the axes of each space group's standard setting. Each crystal was relaxed beforehand in r²SCAN+rVV10 in VASP. The learned potential PET-MAD ranked its faces and endings, and with D3 chose the arrangement, and but for magnetic metals and some other magnets set the film's thinning and inner displacements and each slab's far face, which DFT holds as they are. r²SCAN+rVV10 in our DFT code (PAW, 480 eV, dipole correction) relaxed up to 6 Å on each side of the interface, and the same atoms of each slab alone, for up to three pairs of endings. The values are those of the pair with the highest work of separation less the cost of its two cuts, which is the potential's less what the bare slabs gain in DFT. Band edges are those of the unstrained bulk crystals in HSE06, plus any spin–orbit shift, lined up by the atoms' potentials in each slab's middle, and followed to the interface along any field there. The spin–orbit shifts of CrGeTe₃ are HSE06's own, on that build. They're how far the whole zone's edges move, against the mean potential, when the coupling is turned on. The spin–orbit shifts of CeO₂ are from r²SCAN in VASP.", "check_against_measurements": {"summary": "The valence offsets were compared with published measurements on 103 pairs, whatever face was measured, and the conduction offsets on 40, many of them derived from measured gaps. They were 0.91 and 0.93 eV off (root mean square). Half of the valence offsets were within 0.38 eV, but 19 missed by over 1 eV, and the worst by 3.9 eV. Sorted afterwards, those with a face that is said to be made neutral by a partly filled plane, or with a warning of a field, did no better than predicting no change, and those with a gap of over 6 eV were about 1.2 eV off. The work and the dipole are unchecked. About a fifth of the library was added after this comparison: most of its magnets, ordered alloys and semimetals, every crystal of over 24 atoms, and those with Pr, Nd or a noble gas.", "properties": {"valence offset": {"bar": "missed, with a mean error in a change of 0.92 eV, against a bar of 0.35 and 1.76 for predicting no change", "least_change_taken_as_resolved": "0.95 eV"}, "conduction offset": {"bar": "missed, with a mean error in a change of 0.70 eV, against a bar of 0.35 and 1.42 for predicting no change", "least_change_taken_as_resolved": "0.95 eV"}}}, "known_limit": "Our DFT code often warns that a k-mesh, which is shifted off Γ, lacks the crystal's symmetry. For 107 bulk crystals with that warning, the HSE06 gaps were within 0.1 eV of VASP's. Its effect on the slabs is untested.", "warnings": ["HSE06 can miss a magnet's gap by over 1 eV. It makes those of iron(III)'s and chromium(III)'s oxides too wide, and those of manganese(II)'s compounds too narrow.", "Nothing tests how far the two crystals would react in time, or whether this interface could be grown. Other faces, endings or oxygen contents can give very different values."], "caution": "Some of these results are doubtful; see the notes after them.", "substrate": {"formula": "CrGeTe3", "space_group": "R-3", "lattice_lengths_A": [6.875, 6.875, 20.793], "face": "(0001)", "cells_in_the_ending": 1, "outer_planes_before_relaxing": "Te₃, Ge at 0.5 Å, Cr₂ at 1.7 Å, Ge at 2.9 Å", "on_the_relaxed_bare_face": "each element's outermost atom lies at a depth of 0.0 Å for Te, 0.5 Å for Ge and 1.7 Å for Cr", "hse06_gap_eV": 0.55, "r2scan_rvv10_gap_without_spin_orbit_coupling_eV": 0.65, "spin_orbit_coupling_included": true, "bare_ionisation_energy_eV": 5.11, "bare_electron_affinity_eV": 4.56}, "film": {"formula": "CeO2", "space_group": "Fm-3m", "lattice_lengths_A": [5.422, 5.422, 5.422], "face": "(111)", "cells_in_the_ending": 1, "outer_planes_before_relaxing": "O, Ce at 0.8 Å, O at 1.6 Å", "on_the_relaxed_bare_face": "each element's outermost atom lies at a depth of 0.0 Å for O and 0.7 Å for Ce", "note": "The lattice lengths are the unstrained crystal's, and the bare levels the strained film's.", "hse06_gap_eV": 3.48, "r2scan_rvv10_gap_without_spin_orbit_coupling_eV": 2.23, "spin_orbit_coupling_included": true, "bare_ionisation_energy_eV": 6.96, "bare_electron_affinity_eV": 3.49}, "fit": "3 cells of CeO₂(111) on 1 of CrGeTe₃(0001), with [1-21] along [2-1-10], in 40.9 Å² and 94 atoms; the film is strained by +3.5% and +3.5% in the plane and −3.5% along its normal", "values": {"valence_offset_eV": -1.66, "conduction_offset_eV": 1.26, "work_of_separation_J_per_m2": 0.47, "shortest_distance_across_A": 3.19, "interface_dipole_eV": 0.19, "alignment": "straddling (type I), with the lower conduction edge in CrGeTe₃ and the higher valence edge in CrGeTe₃"}, "standard_errors": {}, "definitions": {"valence_offset_eV": "The film's valence edge less the substrate's.", "conduction_offset_eV": "The film's conduction edge less the substrate's.", "work_of_separation_J_per_m2": "The energy to part the interface into two relaxed slabs, with the film still strained.", "shortest_distance_across_A": "The shortest distance between an atom of the substrate and one of the film.", "interface_dipole_eV": "How far joining raises the film's levels against the substrate's, from where a common vacuum level puts them."}, "search": ["the learned potential PET-MAD, with D3's dispersion, relaxed 32 placings, and has a work of separation of 0.51 J/m² for this one", "CrGeTe₃ ends, before relaxing and in one cell of its face, in Te₃, Ge at 0.5 Å, Cr₂ at 1.7 Å, Ge at 2.9 Å", "CeO₂ ends, before relaxing and in one cell of its face, in O, Ce at 0.8 Å, O at 1.6 Å", "the potential has no spin, and was given Al in place of Cr", "in the search, magnetic CrGeTe₃ kept its bulk's structure throughout"], "other_endings": [], "bonding": "shortest distance across 3.19 Å (O–Ge, the film's atom first); contacts within 1.17 times their covalent radii and 0.7 Å of both atoms' shortest: Ce–Te 7.3 per nm² at 3.53 Å", "magnetism": ["bulk CrGeTe₃ is ferromagnetic, with 3.3 µB on Cr and 3.0 µB for each formula unit, which came lowest from 8 collinear starts in VASP's r²SCAN before it was relaxed, though another nearly ties with it; longer and non-collinear orders weren't tried, and the real crystal's may differ", "in our DFT code's spheres, which differ from VASP's, its magnetic atoms nearest the interface have 3.2 µB on Cr, against 3.2 µB on Cr at the bare face; inside the slab they have 3.2 µB on Cr", "CrGeTe₃'s spin–orbit shifts are for one arbitrary direction of its spins", "with spins started as in the bulk, the joined cell has 24.0 µB, and its parts 24.0"], "moments_of_the_structures_atoms_bohr_magnetons": [-0.09, -0.09, -0.09, 0.03, 3.2, 3.19, 0.03, -0.09, -0.09, -0.09, -0.09, -0.09, -0.09, 0.03, 3.2, 3.2, 0.03, -0.09, -0.09, -0.09, -0.09, -0.09, -0.09, 0.03, 3.2, 3.2, 0.03, -0.09, -0.09, -0.09, -0.09, -0.09, -0.09, 0.04, 3.18, 3.18, 0.03, -0.09, -0.09, -0.09, -0.0, 0.0, 0.0, 0.0, -0.0, 0.0, 0.0, -0.0, 0.0, 0.0, 0.0, -0.0, -0.0, 0.0, -0.0, -0.0, 0.0, -0.01, -0.0, 0.0, 0.0, 0.0, -0.0, 0.0, 0.0, 0.0, 0.0, 0.0, 0.0, -0.0, -0.0, 0.0, -0.0, -0.0, 0.0, -0.01, -0.0, 0.0, 0.0, 0.0, -0.0, 0.0, 0.0, -0.0, 0.0, 0.0, 0.0, -0.0, -0.0, 0.0, -0.0, -0.0, 0.0, -0.01], "structure": {"cell_A": [[6.875, 0.0, 0.0], [3.438, 5.954, 0.0], [0.0, 0.0, 57.6]], "symbols": "Te Te Te Ge Cr Cr Ge Te Te Te Te Te Te Ge Cr Cr Ge Te Te Te Te Te Te Ge Cr Cr Ge Te Te Te Te Te Te Ge Cr Cr Ge Te Te Te O Ce O O Ce O O Ce O O Ce O O Ce O O Ce O O Ce O O Ce O O Ce O O Ce O O Ce O O Ce O O Ce O O Ce O O Ce O O Ce O O Ce O O Ce O", "substrate_atoms": 40, "positions_from_the_learned_potential_A": [[2.15, 0.2, 7.09], [5.62, 1.76, 7.09], [2.54, 3.99, 7.09], [6.88, 3.97, 7.62], [3.44, 1.98, 8.79], [6.88, 0.0, 8.83], [6.88, 3.97, 10.0], [1.29, 1.78, 10.54], [4.69, 0.22, 10.54], [4.34, 3.95, 10.54], [9.03, 4.17, 14.02], [5.62, 5.73, 14.02], [5.97, 2.0, 14.02], [3.44, 1.98, 14.55], [3.44, 5.95, 15.72], [6.88, 3.97, 15.77], [3.44, 1.98, 16.93], [8.16, 5.75, 17.47], [4.69, 4.19, 17.47], [7.78, 1.96, 17.47], [5.59, 2.19, 20.95], [2.19, 3.75, 20.95], [2.54, 0.02, 20.95], [3.44, 5.95, 21.48], [6.88, 3.97, 22.65], [3.44, 1.98, 22.7], [3.44, 5.95, 23.87], [4.72, 3.77, 24.4], [8.13, 2.21, 24.4], [7.78, 5.93, 24.4], [2.15, 0.2, 27.88], [5.62, 1.76, 27.88], [2.54, 3.99, 27.88], [6.88, 3.97, 28.41], [3.44, 1.98, 29.58], [6.88, 0.0, 29.63], [6.88, 3.97, 30.8], [1.29, 1.78, 31.33], [4.69, 0.22, 31.33], [4.34, 3.95, 31.33], [8.03, 5.93, 50.51], [3.44, 1.96, 49.85], [5.74, 5.93, 49.09], [3.45, 1.96, 47.63], [5.74, 5.93, 46.87], [8.03, 5.93, 46.14], [5.74, 5.93, 44.61], [8.03, 5.93, 43.86], [3.45, 1.96, 43.12], [8.03, 5.93, 41.59], [3.45, 1.96, 40.84], [5.74, 5.93, 40.1], [3.45, 1.96, 38.57], [5.74, 5.93, 37.87], [8.03, 5.93, 37.08], [5.75, 5.92, 35.69], [7.95, 5.92, 34.85], [3.35, 1.83, 34.18], [1.16, 1.96, 50.51], [6.88, 3.94, 49.85], [5.74, 1.96, 49.09], [6.88, 3.94, 47.63], [5.74, 1.96, 46.87], [1.15, 1.96, 46.14], [5.74, 1.96, 44.61], [1.16, 1.96, 43.86], [6.89, 3.94, 43.12], [1.15, 1.96, 41.59], [6.89, 3.94, 40.84], [5.74, 1.96, 40.1], [6.88, 3.94, 38.57], [5.74, 1.96, 37.8], [1.16, 1.95, 37.09], [5.75, 1.96, 35.57], [1.22, 1.89, 34.85], [6.81, 4.1, 34.12], [4.59, 3.94, 50.51], [3.44, 5.93, 49.85], [2.3, 3.94, 49.09], [3.45, 5.93, 47.63], [2.3, 3.95, 46.87], [4.59, 3.94, 46.14], [2.3, 3.94, 44.61], [4.59, 3.94, 43.86], [3.45, 5.93, 43.12], [4.59, 3.94, 41.59], [3.45, 5.93, 40.84], [2.3, 3.94, 40.1], [3.45, 5.93, 38.57], [2.3, 3.94, 37.81], [4.58, 3.94, 37.08], [2.28, 3.94, 35.58], [4.63, 4.03, 34.84], [3.6, 5.9, 34.18]], "relaxed_positions_A": [[2.15, 0.2, 7.09], [5.62, 1.76, 7.09], [2.54, 3.99, 7.09], [6.88, 3.97, 7.62], [3.44, 1.98, 8.79], [6.88, 0.0, 8.83], [6.88, 3.97, 10.0], [1.29, 1.78, 10.54], [4.69, 0.22, 10.54], [4.34, 3.95, 10.54], [9.03, 4.17, 14.02], [5.62, 5.73, 14.02], [5.97, 2.0, 14.02], [3.44, 1.98, 14.55], [3.44, 5.95, 15.72], [6.88, 3.97, 15.77], [3.44, 1.98, 16.93], [8.16, 5.75, 17.47], [4.69, 4.19, 17.47], [7.78, 1.96, 17.47], [5.59, 2.19, 20.95], [2.19, 3.75, 20.95], [2.54, 0.02, 20.95], [3.44, 5.95, 21.48], [6.88, 3.97, 22.65], [3.44, 1.98, 22.7], [3.44, 5.95, 23.87], [4.72, 3.77, 24.4], [8.13, 2.21, 24.4], [7.78, 5.93, 24.4], [2.17, 0.19, 27.89], [5.62, 1.78, 27.89], [2.52, 3.98, 27.89], [6.87, 3.97, 28.48], [3.44, 1.98, 29.59], [6.88, -0.0, 29.61], [6.88, 3.97, 30.87], [1.28, 1.76, 31.32], [4.71, 0.22, 31.32], [4.33, 3.96, 31.32], [8.03, 5.93, 50.52], [3.44, 1.96, 49.86], [5.74, 5.93, 49.09], [3.44, 1.96, 47.63], [5.74, 5.93, 46.87], [8.03, 5.93, 46.14], [5.74, 5.93, 44.61], [8.03, 5.93, 43.87], [3.45, 1.96, 43.12], [8.03, 5.93, 41.59], [3.45, 1.96, 40.85], [5.74, 5.93, 40.1], [3.45, 1.96, 38.58], [5.74, 5.93, 37.84], [8.04, 5.94, 37.07], [5.75, 5.91, 35.61], [8.0, 5.92, 34.84], [3.41, 1.92, 34.18], [1.15, 1.96, 50.52], [6.88, 3.94, 49.86], [5.74, 1.96, 49.09], [6.88, 3.94, 47.63], [5.74, 1.96, 46.87], [1.15, 1.96, 46.14], [5.74, 1.96, 44.61], [1.15, 1.96, 43.87], [6.88, 3.94, 43.12], [1.15, 1.96, 41.59], [6.88, 3.94, 40.85], [5.74, 1.96, 40.1], [6.88, 3.94, 38.57], [5.74, 1.96, 37.82], [1.16, 1.95, 37.07], [5.75, 1.98, 35.58], [1.18, 1.93, 34.84], [6.87, 4.01, 34.06], [4.59, 3.94, 50.52], [3.44, 5.93, 49.86], [2.3, 3.94, 49.09], [3.44, 5.93, 47.63], [2.3, 3.95, 46.87], [4.59, 3.94, 46.14], [2.3, 3.94, 44.61], [4.59, 3.94, 43.87], [3.45, 5.93, 43.12], [4.59, 3.94, 41.59], [3.45, 5.93, 40.85], [2.3, 3.94, 40.1], [3.45, 5.93, 38.58], [2.3, 3.94, 37.83], [4.58, 3.94, 37.07], [2.27, 3.94, 35.58], [4.6, 3.97, 34.84], [3.5, 5.91, 34.18]], "largest_force_eV_per_A": 0.065}, "notes_on_the_results": {"warnings": ["The comparison with measurements had no search of the whole zone, and took every spin–orbit shift from r²SCAN, so it doesn't test how the edges of CrGeTe₃ are found here."]}, "run_times": ["structure search with the learned potential PET-MAD and D3 (94 atoms): 182 s on 16 vCPUs (AMD EPYC).", "r²SCAN+rVV10 potentials and edges of a bulk crystal in our DFT code (10 atoms): 16 s on 16 vCPUs (AMD EPYC).", "HSE06 band edges of a bulk crystal in our DFT code (10 atoms): 57 s on 16 vCPUs (Intel Xeon).", "r²SCAN+rVV10 potentials and edges of a bulk crystal in our DFT code (3 atoms): 14 s on 16 vCPUs (AMD EPYC).", "HSE06 band edges of a bulk crystal in our DFT code (3 atoms): 74 s on 16 vCPUs (AMD EPYC).", "r²SCAN+rVV10 relaxation of a slab in our DFT code, 4 runs (54 to 94 atoms): 2,175 to 17,201 s each on 16 vCPUs (Intel Xeon).", "r²SCAN+rVV10 single point of a slab in our DFT code, 2 runs (54 to 94 atoms): 357 to 4,085 s each on 16 vCPUs (Intel Xeon).", "r²SCAN+rVV10 relaxation of a slab in our DFT code (40 atoms): 64 s on 16 vCPUs (AMD EPYC).", "r²SCAN+rVV10 single point of a slab in our DFT code (40 atoms): 40 s on 16 vCPUs (AMD EPYC).", "HSE06 band edges of CrGeTe₃, at listed points and over the zone, in our DFT code (10 atoms): 70 s on 16 vCPUs (AMD EPYC).", "HSE06 band edges of CrGeTe₃ over the zone, without and with spin–orbit coupling, each started from r²SCAN, in our DFT code (10 atoms): 4,321 s on 16 vCPUs (Intel Xeon).", "HSE06 band edges of CeO₂, at listed points and over the zone, in our DFT code (3 atoms): 7 s on 16 vCPUs (AMD EPYC)."]}